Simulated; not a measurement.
{"formula": "Pd7Cu2", "space_group": "P-31m", "property": "Bader charges", "method": {"name": "r²SCAN, with Bader's analysis of the density", "program": "our DFT code", "known_error": "In our tests on over 100 crystals, our DFT code's and VASP's mean charges of an element differed by 0.01 e in the median, and by about 0.3 e at most, in perchlorates, where our DFT code's match a calculation with all the electrons."}, "notes": ["Sites are numbered by element in the order of the structure's list, and are given only where an element's atoms differ by 0.05 e or more.", "A Bader charge is not an oxidation state: in a salt it's usually smaller, and in an alloy it also counts how the atoms share the space.", "Our own script averages the atoms' charges, and gives any maximum of the density on a bond between two like atoms of a non-metal or metalloid to those atoms.", "Electrons between the atoms, as in an electride, count as an atom's unless the density has a maximum there."], "caution": "The crystal's structure or ground state is in some doubt; see the notes after the results.", "values": {"mean_charges_e": {"Pd": -0.08, "Cu": 0.28}, "charges_of_unlike_sites_e": {"Pd1": -0.14, "Pd2": -0.07}, "mean_basin_volumes_Å3": {"Pd": 15.1, "Cu": 11.4}}, "structure": {"cell": {"a": 4.721, "c": 6.644}, "sites": [["Pd", "1a", 0, 0, 0], ["Pd", "6k", 0.3362, 0, 0.3259], ["Cu", "2c", "1/3", "2/3", 0]], "relaxed_in": "r²SCAN", "starting_structure": "a guess, made by putting other elements into a known structure and scaling its cell"}, "ground_state": {"method": "r²SCAN", "program": "our DFT code", "energy_above_hull_meV_per_atom": 13, "magnetic_order": "none"}, "notes_on_the_results": {"notes": ["The remaining notes are on the crystal's structure and ground state.", "Another structure of this formula, one built by analogy with a form of Pd₄Pt₃Cu₂, in space group C2/m, lies 7 meV per atom below the crystal."]}, "run_times": {"this_property": ["Our DFT code, r²SCAN single point with Bader charges (9 atoms, 648 k-points): 57 s on 4 vCPUs (Intel Xeon)."]}}